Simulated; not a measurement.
{"property": "cleavage", "host": "LiTaO3", "host_structure": "LiNbO3-type", "plane": "(1 0 -1 1)", "series": ["The cleavage of LiNbO3-type LiTaO3", "The cleavage of LiNbO3-type crystals on (1 0 -1 1)"], "definition": "The work of separation is the energy to part the crystal at a cut, per unit area, and so is the sum of the two new faces' energies. The rigid one moves the two sides apart with no atom relaxed, and the traction is its slope with the opening. The cut is the one with the lowest relaxed work that was found in the plane's own cell, and the lowest work also counts any wider cell that was searched. Griffith's toughness is the stress intensity at which a sharp mode-I crack on this plane releases the lowest work, by anisotropic elasticity in plane strain. It is given as a range over the directions of the crack's front. It leaves out lattice trapping and plastic flow, so a ductile metal's real toughness is far higher. The z axis is the plane's normal, so a slab's upper face is (1 0 -1 1).", "method": "r²SCAN in VASP 6.6.1 (a patched build), on 40 atoms that are 16.9 Å thick, in a cell of 5.14 × 5.47 Å at 62°, with about 12.5 Å of vacuum once they're apart. The learned potential PET-MAD ranked 21 cuts of the plane's own cell, and searched the lowest for other forms, in 210 relaxations from shakes and bursts of heat. It searched 3 doubled cells likewise, for reconstructions and stepped cuts, in 4314 more. r²SCAN then relaxed the starts that are listed, and every value and structure here is DFT's. No atom was added or removed, and a reconstruction of a longer period would be missed. Forms in which N or O pairs as in a molecule were left out, where there was any other. Proposed forms in which a layer peels off were left out, since in a metastable crystal they begin another phase. So were clean faces on which the search's heat or hard shakes had put an atom on another element's site, or sunk one metal below another, which takes diffusion. The slab's middle, with 11 of its atoms, was held as in the crystal. The rest was relaxed on 8 k-points, and the energy is on 25 k-points, with Gaussian smearing of 0.07 eV and, where its faces differ, a dipole correction. A relaxation had that only if the slab has a gap and its two vacuum levels differ by over 1 eV. The closed cell has the same points in the plane, and its cut was opened by lengthening its third vector. All values are from plane waves to 600 eV and the PAW datasets Li_sv_GW, Ta_sv_GW and O_GW_new. Stresses were corrected for the basis's Pulay stress. Moments, parallel on each face, were tried on the atoms that lose bonds, in the rigid cut and in any low slab with a gap under 0.6 eV. A magnetic state is given if it's over 4 meV lower, so where moments are just setting in, a traction can be too high by a few per cent of the peak. PBEsol and r²SCAN+rVV10 repeated the key energies, and the traction at r²SCAN's peak, as single points on its structures, strained to their own lattices, but for r²SCAN+rVV10, which is on r²SCAN's. HSE06 repeated the relaxed work on the unstrained structures and 9 k-points, with r²SCAN's change to the finer mesh added. The other functionals had the starting moments of r²SCAN's magnetic states, and tried no others. Bader's charges are from critic2. Neighbours are listed out to 2.34 Å, or to 1.22 times the nearest one's distance if that is more, and gaps are those on the k-mesh. There is no spin–orbit coupling, zero-point motion or temperature.", "known_errors": "On the cases calculated so far, the main method missed its check against published measurements, most of them taken from abstracts or at second hand: Griffith's toughness was off by 31% (0.18 MPa√m) at the median of 37 measured planes of brittle crystals, and too low in 25, and the order was right in 92% of the pairs whose measurements differ by over 30%. The plane of lowest toughness was one that is seen to cleave most readily in 36 of 47 crystals. In a sample of planes, a finer k-mesh or a thicker slab moved the work by under 1%, but by 3% where a face reconstructs deeply. Single points in a second code, our DFT code, on the same structures gave most works within 2%, and all within about 4%. With dispersion a slab still attracts its images: twice the vacuum raised such functionals' works by up to 0.013 J/m², which is 3% of a layered crystal's. A harder search of the wider cells was then added wherever a wider form competes, except in metallic elements, but such a plane may have a still lower one. The traction is that of the cut of the lowest rigid work, and on the learned potential another cut's peak is over 10% lower in 4% of planes.", "doubts": ["Some of these results are doubtful; see the notes after them."], "rigid_work_of_separation_J_per_m2": {"r2SCAN": 6.02, "PBEsol": 5.64, "r2SCAN+rVV10": 6.44}, "relaxed_work_of_separation_J_per_m2": {"r2SCAN": 3.09, "PBEsol": 2.88, "r2SCAN+rVV10": 3.54, "HSE06": 2.69}, "relaxed_work_of_separation_in_a_wider_cell_J_per_m2": {"r2SCAN": 2.86, "PBEsol": 2.63, "r2SCAN+rVV10": 3.31, "HSE06": 2.48}, "agreement_on_the_lowest_work": "The methods span 0.83 J/m², or 29% of their mean size.", "peak_traction_GPa": {"r2SCAN": 35.4, "PBEsol": 33.3, "r2SCAN+rVV10": 36.6}, "agreement_on_the_traction": "The methods span 3.3 GPa, or 9% of their mean size.", "opening_at_the_peak_r2SCAN_ang": 0.6, "Griffith_toughness_r2SCAN_MPa_sqrt_m": [0.82, 0.82], "stiffness_along_the_normal_r2SCAN_GPa": 247, "cut": {"bonds_broken_in_the_cell": "3 Li–O of 2.03 Å, 3 Ta–O of 2.07 Å, 2 Li–O of 2.28 Å", "outermost_atoms": "1 O on both faces", "shape": "the sides interlock by 0.60 Å", "bonds_broken_per_nm2": 32.2, "rigid_work_per_broken_bond_r2SCAN_eV": 1.17}, "perfect_crystal_r2SCAN": {"space_group": "R3c (161)", "conventional_cell_to_which_the_indices_refer": {"a_ang": 5.136, "c_ang": 13.798, "gamma": 120.0}, "gap_eV": 4.34, "atoms": [{"element": "O", "neighbours_ang": "1 Ta at 1.915, 1 Li at 2.034, 1 Ta at 2.068, 1 Li at 2.276", "bader_charge_e": -1.29}, {"element": "Li", "neighbours_ang": "3 O at 2.034, 3 O at 2.276", "bader_charge_e": 0.91}, {"element": "Ta", "neighbours_ang": "3 O at 1.915, 3 O at 2.068", "bader_charge_e": 2.98}]}, "rigid_opening_r2SCAN": {"columns": ["opening_ang", "energy_J_per_m2", "traction_GPa", "gap_eV"], "rows": ["0 | 0.0 | 0.01 | 4.32", "0.15 | 0.133 | 16.7 | 4.15", "0.3 | 0.467 | 27.2 | 3.79", "0.45 | 0.922 | 32.9 | 3.45", "0.6 | 1.436 | 35.4 | 3.15", "0.66 | 1.648 | 35.4 | 3.05", "0.8 | 2.139 | 34.7 | 2.86", "1.05 | 2.96 | 30.8 | 2.62", "1.4 | 3.912 | 23.5 | 2.27", "1.9 | 4.839 | 14.2 | 1.74", "2.6 | 5.51 | 6.04 | 1.06", "3.6 | 5.854 | 1.64 | 0.35", "apart | 6.025 | – | 0.08"]}, "starts_on_the_coarser_mesh_r2SCAN": [{"start": "the rigid cut", "cut": {"bonds_broken_in_the_cell": "2 Ta–O of 1.92 Å, 1 Li–O of 2.03 Å, 3 Ta–O of 2.07 Å, 4 Li–O of 2.28 Å", "outermost_atoms": "1 O on both faces", "shape": "the sides interlock by 1.65 Å"}, "work_J_per_m2": 3.26, "ended": "with atoms on other sites"}, {"start": "the rigid cut", "cut": {"bonds_broken_in_the_cell": "2 Ta–O of 1.92 Å, 3 Li–O of 2.03 Å, 1 Ta–O of 2.07 Å, 2 Li–O of 2.28 Å", "outermost_atoms": "1 O on both faces", "shape": "the sides interlock by 1.06 Å"}, "work_J_per_m2": 3.42, "ended": "with atoms on other sites"}, {"start": "another start's end, with its atoms renumbered", "work_J_per_m2": 3.09, "ended": "as the one given"}, {"start": "the rigid cut", "work_J_per_m2": 3.36}, {"start": "another start's end, with its atoms renumbered", "work_J_per_m2": 3.42}, {"start": "the rigid cut", "cut": {"bonds_broken_in_the_cell": "1 Ta–O of 1.92 Å, 1 Li–O of 2.03 Å, 2 Ta–O of 2.07 Å, 2 Li–O of 2.28 Å", "outermost_atoms": "1 O on both faces", "gap_between_its_atomic_planes_ang": 0.46}, "work_J_per_m2": 4.05}, {"start": "the potential's lowest", "cut": {"bonds_broken_in_the_cell": "2 Ta–O of 1.92 Å, 3 Li–O of 2.03 Å, 1 Ta–O of 2.07 Å, 2 Li–O of 2.28 Å", "outermost_atoms": "1 O on both faces", "shape": "the sides interlock by 1.06 Å"}, "work_J_per_m2": 3.11}, {"start": "the potential's lowest", "work_J_per_m2": 3.1}, {"start": "the potential's lowest", "work_J_per_m2": 3.09}, {"start": "a shake of the best", "work_J_per_m2": 3.09}, {"start": "the potential's lowest", "cells": 2, "cut": "another, which is stepped", "work_J_per_m2": 2.87}, {"start": "the potential's lowest", "cells": 2, "cut": "another, which is stepped", "work_J_per_m2": 2.93}, {"start": "a shake of the best", "cells": 2, "cut": "another, which is stepped", "work_J_per_m2": 2.86, "ended": "as the one given"}], "relaxed_slab_r2SCAN": {"slab_gap_eV": 2.17, "ionisation_energy_of_the_highest_filled_level_which_may_be_a_surface_state_eV": {"upper_face": 5.96, "lower_face": 4.53}, "outermost_atoms_of_the_upper_face": [{"element": "Li", "depth_ang": 0.0, "moved_outwards_ang": 0.62, "moved_sideways_ang": 1.4, "neighbours_ang": "2 O at 1.796", "bader_charge_e": 0.91}, {"element": "O", "depth_ang": 0.15, "moved_outwards_ang": 0.12, "moved_sideways_ang": 0.59, "neighbours_ang": "1 Li at 1.793, 1 Ta at 1.810", "bader_charge_e": -1.24}, {"element": "O", "depth_ang": 1.38, "moved_outwards_ang": -0.06, "moved_sideways_ang": 0.05, "neighbours_ang": "1 Li at 1.800, 1 Ta at 1.842, 1 Li at 1.903", "bader_charge_e": -1.31}, {"element": "Ta", "depth_ang": 1.82, "moved_outwards_ang": 0.0, "moved_sideways_ang": 0.19, "neighbours_ang": "1 O at 1.810, 1 O at 1.842, 1 O at 1.887, 2 O at 2.101", "bader_charge_e": 2.82}, {"element": "O", "depth_ang": 2.49, "moved_outwards_ang": -0.11, "moved_sideways_ang": 0.2, "neighbours_ang": "1 Ta at 1.857, 1 Li at 2.060, 1 Ta at 2.106", "bader_charge_e": -1.23}], "outermost_atoms_of_the_lower_face": [{"element": "O", "depth_ang": 0.0, "moved_outwards_ang": -0.05, "moved_sideways_ang": 1.95, "neighbours_ang": "1 Ta at 1.792, 1 Li at 1.962", "bader_charge_e": -1.19}, {"element": "Li", "depth_ang": 0.24, "moved_outwards_ang": 2.06, "moved_sideways_ang": 2.7, "neighbours_ang": "1 O at 1.877, 1 O at 1.962, 1 O at 2.120", "bader_charge_e": 0.92}, {"element": "O", "depth_ang": 1.43, "moved_outwards_ang": 0.17, "moved_sideways_ang": 0.18, "neighbours_ang": "1 Li at 1.877, 1 Ta at 1.879, 1 Ta at 2.142", "bader_charge_e": -1.31}, {"element": "Ta", "depth_ang": 1.58, "moved_outwards_ang": -0.47, "moved_sideways_ang": 0.32, "neighbours_ang": "1 O at 1.792, 1 O at 1.854, 2 O at 1.875", "bader_charge_e": 2.75}, {"element": "O", "depth_ang": 2.0, "moved_outwards_ang": 0.07, "moved_sideways_ang": 0.26, "neighbours_ang": "1 Ta at 1.871, 1 Ta at 2.003, 1 Li at 2.120", "bader_charge_e": -1.24}], "structure": {"cell_ang": [[5.136, 0.0, 0.0], [2.568, 4.832, 0.0], [0.0, 0.0, 30.0]], "atoms_ang": ["O -0.505 -5.948 6.301", "Li 2.557 -2.371 10.852", "O 0.995 -3.906 11.077", "Ta 0.260 -6.325 7.877", "O 1.692 -7.532 7.729", "O 0.795 -4.582 8.298", "Li 2.313 -8.850 6.546", "O -0.969 -6.952 9.116", "Ta 2.549 1.537 9.599", "O 3.555 -4.222 10.066", "O 1.822 -6.488 10.413", "Li 5.136 -0.940 14.962", "O 3.571 -2.555 15.312", "Ta 2.573 -5.132 11.644", "O 4.182 -6.019 12.105", "O 3.196 -3.442 12.561", "Li 2.568 -8.870 12.845", "O 1.565 -5.653 13.196", "Ta 5.136 2.784 13.761", "O 6.058 -2.896 14.254", "O 4.493 -5.163 14.716", "Li 7.659 0.427 19.137", "O 6.208 -1.147 19.517", "Ta 5.136 -3.782 15.878", "O 6.781 -4.630 16.370", "O 5.778 -2.065 16.833", "Li 5.136 -7.506 17.078", "O 4.125 -4.286 17.385", "Ta 7.679 4.131 18.042", "O 8.642 -1.577 18.519", "O 7.040 -3.837 18.934", "Li 10.135 0.394 24.045", "O 8.368 0.656 23.894", "Ta 7.686 -2.495 20.185", "O 9.294 -3.377 20.632", "O 8.468 -0.924 21.247", "Li 7.830 -6.100 21.320", "O 6.497 -2.899 21.553", "Ta 10.256 5.321 22.225", "O 11.151 -0.147 22.661"]}}, "slab_in_the_wider_cell_r2SCAN": {"cell": "5.47 × 9.09 Å at 86°", "sort": "a stepped cut, which shares the atoms otherwise between the sides", "slab_gap_eV": 1.71, "ionisation_energy_of_the_highest_filled_level_which_may_be_a_surface_state_eV": {"upper_face": 5.11, "lower_face": 6.83}, "outermost_atoms_of_the_upper_face": [{"element": "O", "depth_ang": 0.0, "neighbours_ang": "1 Ta at 1.789, 1 Li at 1.887", "bader_charge_e": -1.18}, {"element": "O", "depth_ang": 0.09, "neighbours_ang": "1 Ta at 1.768, 1 Li at 1.914", "bader_charge_e": -1.13}, {"element": "Li", "depth_ang": 0.66, "neighbours_ang": "2 O at 1.916, 1 O at 2.037", "bader_charge_e": 0.91}, {"element": "O", "depth_ang": 0.68, "neighbours_ang": "1 Ta at 1.920, 1 Li at 2.037, 1 Ta at 2.057", "bader_charge_e": -1.29}, {"element": "Li", "depth_ang": 0.71, "neighbours_ang": "1 O at 1.887, 1 O at 1.992, 1 O at 2.123", "bader_charge_e": 0.92}], "outermost_atoms_of_the_lower_face": [{"element": "O", "depth_ang": 0.0, "neighbours_ang": "1 Ta at 1.817, 1 Li at 1.874, 1 Li at 2.045", "bader_charge_e": -1.24}, {"element": "Li", "depth_ang": 0.0, "neighbours_ang": "1 O at 1.892, 1 O at 1.963, 1 O at 2.045", "bader_charge_e": 0.92}, {"element": "O", "depth_ang": 0.46, "neighbours_ang": "1 Ta at 1.780, 1 Li at 1.963", "bader_charge_e": -1.15}, {"element": "O", "depth_ang": 0.48, "neighbours_ang": "1 Ta at 1.814, 1 Li at 1.865, 1 Li at 1.892", "bader_charge_e": -1.27}, {"element": "Li", "depth_ang": 0.61, "neighbours_ang": "2 O at 1.869, 1 O at 2.143, 1 O at 2.164", "bader_charge_e": 0.9}], "structure": {"cell_ang": [[2.568, 4.832, 0.0], [-7.704, 4.832, 0.0], [0.0, 0.0, 30.0]], "atoms_ang": ["O -0.442 -8.357 6.367", "O 4.270 -6.141 6.343", "Li 0.336 -4.033 6.500", "Li 7.798 -2.414 10.864", "O 0.565 -5.790 5.892", "O 6.170 -3.953 11.150", "Ta 0.238 -6.935 7.264", "Ta 5.265 -6.409 7.795", "O 1.894 -7.551 7.884", "O 6.700 -7.633 7.669", "O 0.427 -5.012 8.404", "O 6.054 -4.805 8.445", "Li -0.015 -10.138 5.888", "Li 5.372 -10.288 8.827", "O -1.147 -7.058 8.758", "O 4.227 -7.029 9.209", "Ta 2.639 1.296 9.402", "Ta 7.743 1.469 9.563", "O 3.592 -4.280 10.103", "O 8.646 -4.235 10.110", "O 1.904 -6.608 10.560", "O 7.094 -6.544 10.437", "Li 2.511 -2.272 10.656", "Li 10.271 -0.940 14.962", "O 1.066 -3.931 11.015", "O 8.707 -2.555 15.312", "Ta 2.578 -5.159 11.589", "Ta 7.683 -5.180 11.604", "O 4.209 -6.023 12.182", "O 9.351 -6.021 12.172", "O 3.192 -3.470 12.685", "O 8.361 -3.441 12.672", "Li 2.568 -8.870 12.845", "Li 7.704 -8.870 12.845", "O 1.565 -5.653 13.196", "O 6.700 -5.653 13.196", "Ta 5.136 2.784 13.761", "Ta 10.271 2.784 13.761", "O 6.058 -2.896 14.254", "O 11.194 -2.896 14.254", "O 4.493 -5.163 14.716", "O 9.629 -5.163 14.716", "Li 5.136 -0.940 14.962", "Li 12.884 0.469 19.243", "O 3.571 -2.555 15.312", "O 11.270 -1.108 19.579", "Ta 5.136 -3.782 15.878", "Ta 10.271 -3.782 15.878", "O 6.781 -4.630 16.370", "O 11.917 -4.630 16.370", "O 5.778 -2.065 16.833", "O 10.914 -2.065 16.833", "Li 5.136 -7.506 17.078", "Li 10.271 -7.506 17.078", "O 4.125 -4.287 17.488", "O 9.271 -4.289 17.481", "Ta 7.707 4.176 17.920", "Ta 12.881 4.174 17.972", "O 8.673 -1.646 18.495", "O 13.771 -1.566 18.518", "O 6.987 -3.806 18.977", "O 12.171 -3.770 18.985", "Li 7.582 0.565 19.305", "Li 15.913 1.448 22.761", "O 6.073 -1.233 19.504", "O 12.779 0.635 23.386", "Ta 7.667 -2.339 20.005", "Ta 12.844 -2.367 20.084", "O 9.050 -3.405 20.900", "O 14.304 -3.244 20.871", "O 8.202 -0.630 20.861", "O 13.562 -0.547 20.926", "Li 7.710 -7.204 22.814", "Li 12.741 -6.271 21.107", "O 6.550 -2.596 21.701", "O 11.973 -2.203 21.931", "Ta 11.064 5.375 22.264", "Ta 14.571 4.688 22.001", "O 10.116 -0.342 22.796", "O 17.449 0.612 23.472"]}}, "notes_on_the_results": {"doubts": ["The narrow slab's relaxation reaches its held middle, whose bonds changed by up to 1.9% and whose forces reach 2.0 eV/Å. So a thicker slab may give a lower work.", "Atoms over 2 Å below the narrow slab's faces moved by up to 3.4 Å, which in a metastable crystal may begin another phase. Part of the gain would then be the crystal's, and grow with the slab's thickness.", "The cut's two faces differ, and charge or a field can pass between them through so thin a slab. The work may then depend on its thickness. The rigid cut has no gap, as is usual for a polar cut, whose work may be much lower with a stepped cut in a larger cell than was searched.", "The wider slab's relaxation reaches its held middle, whose bonds changed by up to 4.2% and whose forces reach 2.7 eV/Å. So a thicker slab may give a lower work."]}, "run_times": ["r²SCAN relaxation of the crystal, in VASP (10 atoms): 512 s on 32 vCPUs (AMD EPYC).", "a search of cuts and their faces on the learned potential PET-MAD (40 atoms): 1,080 s on 16 vCPUs (AMD EPYC).", "r²SCAN relaxation of a slab, in VASP, 22 runs (40 to 80 atoms): 2,585 to 20,843 s each on 32 vCPUs (AMD EPYC, Intel Xeon).", "r²SCAN trial of moments, in VASP (40 atoms): 2,321 s on 32 vCPUs (AMD EPYC).", "r²SCAN relaxation of a slab, from a shake, in VASP, 2 runs (40 to 80 atoms): 2,003 to 7,260 s each on 32 vCPUs (AMD EPYC, Intel Xeon).", "r²SCAN single point of a slab, in VASP, 13 runs (40 to 80 atoms): 354 to 9,352 s each on 32 vCPUs (AMD EPYC, Intel Xeon).", "r²SCAN single point of the closed cell, in VASP, 2 runs (40 atoms): 98 to 255 s each on 32 vCPUs (AMD EPYC).", "r²SCAN single point of a partly opened cut, in VASP, 11 runs (40 atoms): 322 to 1,229 s each on 32 vCPUs (AMD EPYC, Intel Xeon).", "PBEsol relaxation of the crystal, in VASP (10 atoms): 180 s on 32 vCPUs (AMD EPYC).", "PBEsol single point of the closed cell, in VASP (40 atoms): 125 s on 32 vCPUs (Intel Xeon).", "PBEsol single point of a slab, in VASP, 4 runs (40 to 80 atoms): 555 to 3,135 s each on 32 vCPUs (AMD EPYC).", "PBEsol single point of a partly opened cut, in VASP (40 atoms): 303 s on 32 vCPUs (Intel Xeon).", "r²SCAN+rVV10 single point of the closed cell, in VASP (40 atoms): 154 s on 32 vCPUs (AMD EPYC).", "r²SCAN+rVV10 single point of a slab, in VASP, 4 runs (40 to 80 atoms): 2,237 to 8,785 s each on 32 vCPUs (AMD EPYC, Intel Xeon).", "r²SCAN+rVV10 single point of a partly opened cut, in VASP (40 atoms): 361 s on 32 vCPUs (AMD EPYC).", "HSE06 single point of the closed cell, in VASP (40 atoms): 2,508 s on 32 vCPUs (AMD EPYC).", "HSE06 single point of a slab, in VASP, 3 runs (40 to 80 atoms): 6,482 to 17,810 s each on 32 vCPUs (AMD EPYC).", "a search of faces in a wider cell on the learned potential PET-MAD, 8 runs (80 atoms): 3,302 to 10,792 s each on 16 vCPUs (AMD EPYC, Intel Xeon).", "r²SCAN phonons and stiffness of the unstrained crystal, in VASP (20 atoms): 1,441 s on 32 vCPUs (AMD EPYC)."]}